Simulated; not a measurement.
{"property": "wetting of a surface by a metal: the energies of its first pseudomorphic layers", "metal": "Rh", "substrate": "Nb(100)", "series": ["Whole layers on Nb(100), by the metal", "Whole layers of Rh, by the substrate"], "slab": "The slab was cut from the bulk crystal, and its lowest 2 atoms are held. Its cell has 10 atoms.", "method": "Plane-wave PAW DFT, with a dipole correction, a 15×15 k-mesh and 0.15 eV of Gaussian smearing, from which the energies are extrapolated to none. r²SCAN+rVV10 (cutoff 450 eV) chose the structures. PBEsol (420 eV), rev-vdW-DF2 (420 eV) and RPBE (420 eV) relaxed those again wherever they give a value, with no wider search. Each of these has its own lattice constant. In the DFT code each final energy had a search for lower electronic states with collinear spins, which doesn't try every magnetic order. There is no spin–orbit, zero-point or thermal term, and no vibrations were calculated. The free atom is in each method's lowest state, which needn't be the real atom's.", "search": "Each layer has one atom in the face's smallest cell. It was relaxed from each deep hollow of the best stack so far. Each method then relaxed the best again from a shifted start with no symmetry, while the other places may be saddles. The buried layer began as the first, with its atom and the substrate's top one swapped. The face's smallest cell allows nothing with a longer period, such as a slightly denser or looser layer, a dislocation, a ripple, or an alloy or antiferromagnetic order within a layer, any of which could lie lower. The clean face is unreconstructed too, which favours wetting where the real one reconstructs.", "definitions": "A layer's energy is the best stack's with it less the best without it, for each atom, over the unstrained bulk metal. If the first is negative, a whole layer is lower than large islands on this bare surface, so the metal wets it in equilibrium. If it's positive, this pseudomorphic layer alone doesn't wet.", "known_errors": "This method missed our own mark against measurements. In r²SCAN+rVV10 the first layer's sign gave the observed growth in 29 of 35 pairs, and wrongly said 'wets' in 1 and 'does not wet' in 5, while guessing that metals alone are wetted gets 29. Most of the latter misses are cobalt's. Real growth needn't be in equilibrium, and no nitride or carbide was among those pairs. On twelve of their own faces, metals' layers, which should be zero, were within 0.04 eV of it (about 1% of their cohesive energies). The smallest cell can hold a layer that isn't stable. Growing a stack layer by layer can miss a lower one. ", "layers'_energies_over_the_bulk_metal_eV": {"layer 1": {"r²SCAN+rVV10": -1.25, "PBEsol": -1.16, "rev-vdW-DF2": -1.21, "RPBE": -1.29}, "layer 2": {"r²SCAN+rVV10": 0.7, "PBEsol": 0.69, "rev-vdW-DF2": 0.65, "RPBE": 0.6}, "layer 3": {"r²SCAN+rVV10": 0.22, "PBEsol": 0.26, "rev-vdW-DF2": 0.22, "RPBE": 0.19}}, "agreement_on_the_sign": {"layer 1": "all 4 methods agree", "layer 2": "all 4 methods agree", "layer 3": "all 4 methods agree"}, "first_layer's_change_of_the_surface_energy_J_per_m2": {"r²SCAN+rVV10": -1.84, "PBEsol": -1.74, "rev-vdW-DF2": -1.79, "RPBE": -1.87}, "first_layer's_binding_against_free_atoms_eV": {"r²SCAN+rVV10": 7.03, "PBEsol": 7.84, "rev-vdW-DF2": 7.33, "RPBE": 6.28}, "first_layer_buried_under_the_substrate's_top_layer_over_lying_on_it_eV": {"r²SCAN+rVV10": 0.84, "PBEsol": 0.77, "rev-vdW-DF2": 0.79, "RPBE": 0.88}, "free_atom's_unpaired_electrons": {"r²SCAN+rVV10": 3.0, "PBEsol": 3.0, "rev-vdW-DF2": 3.0, "RPBE": 3.0}, "bulk_metal_cohesive_energy_eV": {"r²SCAN+rVV10": 5.79, "PBEsol": 6.68, "rev-vdW-DF2": 6.11, "RPBE": 4.99}, "in_r²SCAN+rVV10": {"surface_cell_ang": [[3.294, 0.0], [0.0, 3.294]], "bulk_metal": "fcc, with a = 3.788 Å", "principal_strains_of_the_layers_percent": {"against its own fcc (100)": [23.0, 23.0], "against bcc (100) at the same volume per atom": [9.5, 9.5]}, "clean_slab": {"work_function_eV": 3.65}, "with 1 layer": {"neighbours_beneath_from_the_first_layer_up": ["4 Nb at 2.62 Å and 1 Nb at 2.95 Å, and straight above Nb at a depth of 2.95 Å"], "bader_charges_from_the_first_layer_up_e": [-0.95], "Hirshfeld_moments_from_the_first_layer_up_muB": [0.0], "top_layer's_d_band_centre_within_-10_to_8_eV_of_the_Fermi_level_eV": -1.94, "work_function_eV": 4.29, "atoms_ang": ["Nb 0.000 0.000 2.000", "Nb 1.647 1.647 3.647", "Nb -0.001 -0.001 5.241", "Nb 1.644 1.644 6.950", "Nb -0.003 -0.003 8.577", "Nb 1.643 1.643 10.213", "Nb -0.005 -0.005 11.883", "Nb 1.640 1.640 13.529", "Nb -0.008 -0.008 15.114", "Nb 1.639 1.639 16.852", "Rh 3.286 3.286 18.060"]}, "with 2 layers": {"neighbours_beneath_from_the_first_layer_up": ["4 Nb at 2.70 Å and 1 Nb at 3.08 Å, and straight above Nb at a depth of 3.08 Å", "1 Nb at 2.52 Å and 4 Rh at 2.60 Å, and straight above Nb at a depth of 2.52 Å"], "bader_charges_from_the_first_layer_up_e": [-0.62, -0.23], "Hirshfeld_moments_from_the_first_layer_up_muB": [0.0, 0.0], "top_layer's_d_band_centre_within_-10_to_8_eV_of_the_Fermi_level_eV": -1.6, "work_function_eV": 4.7, "atoms_ang": ["Nb 0.000 0.000 2.000", "Nb 1.647 1.647 3.647", "Nb -0.001 -0.001 5.242", "Nb 1.644 1.644 6.951", "Nb -0.008 -0.008 8.577", "Nb 1.636 1.636 10.210", "Nb -0.014 -0.014 11.886", "Nb 1.631 1.631 13.518", "Nb -0.017 -0.017 15.119", "Nb 1.630 1.630 16.832", "Rh 3.277 3.277 18.196", "Rh 4.924 4.924 19.347"]}, "with 3 layers": {"neighbours_beneath_from_the_first_layer_up": ["4 Nb at 2.67 Å and 1 Nb at 3.05 Å, and straight above Nb at a depth of 3.05 Å", "4 Rh at 2.74 Å and 1 Nb at 2.76 Å, and straight above Nb at a depth of 2.76 Å", "1 Rh at 2.58 Å and 4 Rh at 2.59 Å, and straight above Rh at a depth of 2.58 Å"], "bader_charges_from_the_first_layer_up_e": [-0.71, -0.12, -0.07], "Hirshfeld_moments_from_the_first_layer_up_muB": [0.0, 0.0, 0.0], "top_layer's_d_band_centre_within_-10_to_8_eV_of_the_Fermi_level_eV": -1.6, "work_function_eV": 4.2, "atoms_ang": ["Nb 0.000 0.000 2.000", "Nb 1.647 1.647 3.647", "Nb -0.006 -0.006 5.241", "Nb 1.630 1.630 6.950", "Nb -0.028 -0.028 8.577", "Nb 1.611 1.611 10.212", "Nb -0.042 -0.042 11.885", "Nb 1.601 1.601 13.522", "Nb -0.047 -0.047 15.123", "Nb 1.600 1.600 16.859", "Rh 3.248 3.248 18.171", "Rh 4.895 4.895 19.623", "Rh 6.542 6.542 20.752"]}, "with the buried layer": {"top_atoms_ang": ["Nb 1.643 1.643 13.476", "Nb -0.005 -0.005 15.061", "Rh 1.642 1.642 16.739", "Nb 3.289 3.289 17.899"]}}, "run_times": ["r²SCAN+rVV10 relaxation of a bulk metal in the DFT code, 2 runs (1 atoms): 9 to 10 s each on 8 vCPUs (AMD EPYC).", "r²SCAN+rVV10 relaxation of a clean slab (10 atoms): 132 s on 16 vCPUs (AMD EPYC).", "r²SCAN+rVV10 relaxation of whole layers, with the search for lower states, in the DFT code, 4 runs (11 to 13 atoms): 202 to 294 s each on 8 vCPUs (AMD EPYC).", "r²SCAN+rVV10 relaxation of whole layers from a shifted start, with no symmetry, in the DFT code, 8 runs (11 to 13 atoms): 124 to 362 s each on 8 vCPUs (AMD EPYC).", "PBEsol relaxation of a bulk metal in the DFT code, 2 runs (1 atoms): 8 s each on 8 vCPUs (AMD EPYC).", "PBEsol relaxation of a clean slab (10 atoms): 10 s on 16 vCPUs (AMD EPYC).", "PBEsol relaxation of whole layers, with the search for lower states, in the DFT code, 4 runs (11 to 13 atoms): 77 to 140 s each on 8 vCPUs (AMD EPYC).", "PBEsol relaxation of whole layers from a shifted start, with no symmetry, in the DFT code, 4 runs (11 to 13 atoms): 48 to 218 s each on 8 vCPUs (AMD EPYC).", "rev-vdW-DF2 relaxation of a bulk metal in the DFT code, 2 runs (1 atoms): 8 to 9 s each on 8 vCPUs (AMD EPYC).", "rev-vdW-DF2 relaxation of a clean slab (10 atoms): 12 s on 16 vCPUs (AMD EPYC).", "rev-vdW-DF2 relaxation of whole layers, with the search for lower states, in the DFT code, 4 runs (11 to 13 atoms): 93 to 115 s each on 8 vCPUs (AMD EPYC).", "rev-vdW-DF2 relaxation of whole layers from a shifted start, with no symmetry, in the DFT code, 4 runs (11 to 13 atoms): 50 to 138 s each on 8 vCPUs (AMD EPYC).", "RPBE relaxation of a bulk metal in the DFT code, 2 runs (1 atoms): 8 s each on 8 vCPUs (AMD EPYC).", "RPBE relaxation of a clean slab (10 atoms): 11 s on 16 vCPUs (AMD EPYC).", "RPBE relaxation of whole layers, with the search for lower states, in the DFT code, 4 runs (11 to 13 atoms): 78 to 133 s each on 8 vCPUs (AMD EPYC).", "RPBE relaxation of whole layers from a shifted start, with no symmetry, in the DFT code, 4 runs (11 to 13 atoms): 58 to 163 s each on 8 vCPUs (AMD EPYC).", "r²SCAN+rVV10 single point of a clean slab, with the search for lower states, in the DFT code (10 atoms): 108 s on 16 vCPUs (AMD EPYC).", "r²SCAN+rVV10 states of a free atom in the DFT code (1 atoms): 35 s on 8 vCPUs (AMD EPYC).", "PBEsol single point of a clean slab, with the search for lower states, in the DFT code (10 atoms): 41 s on 16 vCPUs (AMD EPYC).", "PBEsol states of a free atom in the DFT code (1 atoms): 15 s on 8 vCPUs (AMD EPYC).", "rev-vdW-DF2 single point of a clean slab, with the search for lower states, in the DFT code (10 atoms): 47 s on 16 vCPUs (AMD EPYC).", "rev-vdW-DF2 states of a free atom in the DFT code (1 atoms): 26 s on 8 vCPUs (AMD EPYC).", "RPBE single point of a clean slab, with the search for lower states, in the DFT code (10 atoms): 49 s on 16 vCPUs (AMD EPYC).", "RPBE states of a free atom in the DFT code (1 atoms): 13 s on 8 vCPUs (AMD EPYC)."]}